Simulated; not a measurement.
{"series": "Competing phases: a (111) superlattice of perovskite CaTiO₃ and another oxide, with 2 and 2 planes of cations in turn, stress-free", "what_changes": "that oxide", "about": "These values are gathered from the members' own records, and the series may have further members that aren't given here. A pair of members is compared in the methods that have both. The methods disagree on it if two put it in opposite orders, each by more than any stated margin, and it's otherwise too close to tell if one is within that margin. Signs are counted likewise. A percentage is null where the mean size is within the margin. Agreement between methods doesn't show that they're right.", "quantities": [{"quantity": "its energy over the compounds into which it could split, in meV per formula unit", "methods_and_checks": ["DFT in VASP at 0 K, in small ordered cells, from structures that the learned potential PET-MAD proposed. Each functional has its own relaxations, but for HSE06, which is on the r²SCAN+rVV10 structures. For such cells it has no check against measurements."], "members": [{"member": "CaHfO₃", "r²SCAN+rVV10": 67.4, "PBEsol": 65.6, "LDA": 68.4, "HSE06": 70.7}, {"member": "CaZrO₃", "r²SCAN+rVV10": 79.1, "PBEsol": 71.6, "LDA": 75.7, "HSE06": 78.9}], "agreement": {"margin": 1.5, "all methods": {"on_each_member's_sign": {"agree": 2, "disagree": 0}, "on_each_pair's_order": {"agree": 1, "disagree": 0}}, "PBEsol against r²SCAN+rVV10": {"on_each_member's_sign": {"agree": 2, "disagree": 0}, "on_each_pair's_order": {"agree": 1, "disagree": 0}, "mean_difference": -4.65, "mean_absolute_difference_as_percent_of_the_mean_size": 6.3, "mean_absolute_difference_in_changes_between_members_as_percent_of_their_mean_size": 48.7}, "LDA against r²SCAN+rVV10": {"on_each_member's_sign": {"agree": 2, "disagree": 0}, "on_each_pair's_order": {"agree": 1, "disagree": 0}, "mean_difference": -1.2, "mean_absolute_difference_as_percent_of_the_mean_size": 3.0, "mean_absolute_difference_in_changes_between_members_as_percent_of_their_mean_size": 37.6}, "HSE06 against r²SCAN+rVV10": {"on_each_member's_sign": {"agree": 2, "disagree": 0}, "on_each_pair's_order": {"agree": 1, "disagree": 0}, "mean_difference": 1.55, "mean_absolute_difference_as_percent_of_the_mean_size": 2.4, "mean_absolute_difference_in_changes_between_members_as_percent_of_their_mean_size": 29.9}}}]}